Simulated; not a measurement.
{"formula": "La4Ga3", "space_group": "R-3", "property": "Bader charges", "method": {"name": "r²SCAN, with Bader's analysis of the density", "program": "our DFT code", "known_error": "In our tests on over 100 crystals, our DFT code's and VASP's mean charges of an element differed by 0.01 e in the median, and by about 0.3 e at most, in perchlorates, where our DFT code's match a calculation with all the electrons."}, "notes": ["Sites are numbered by element in the order of the structure's list, and are given only where an element's atoms differ by 0.05 e or more.", "A Bader charge is not an oxidation state: in a salt it's usually smaller, and in an alloy it also counts how the atoms share the space.", "Our own script averages the atoms' charges, and gives any maximum of the density on a bond between two like atoms of a non-metal or metalloid to those atoms.", "Electrons between the atoms, as in an electride, count as an atom's unless the density has a maximum there."], "values": {"mean_charges_e": {"La": 1.06, "Ga": -1.41}, "charges_of_unlike_sites_e": {"La1": 0.94, "La2": 1.05, "La3": 1.08}, "mean_basin_volumes_Å3": {"La": 25.7, "Ga": 31.0}}, "structure": {"cell": {"a": 14.131, "c": 6.791}, "sites": [["La", "3a", 0, 0, 0], ["La", "3b", 0, 0, 0.5], ["La", "18f", 0.0635, 0.2688, 0.1791], ["Ga", "18f", 0.0514, 0.2184, 0.7184]], "relaxed_in": "r²SCAN", "starting_structure": "a guess, made by putting other elements into a known structure and scaling its cell"}, "ground_state": {"method": "r²SCAN", "program": "our DFT code", "energy_above_hull_meV_per_atom": 84, "magnetic_order": "none"}, "run_times": {"this_property": ["Our DFT code, r²SCAN single point with Bader charges (14 atoms, 256 k-points): 20 s on 16 vCPUs (AMD EPYC)."]}}